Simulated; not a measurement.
{"formula": "Sc3Au4Sn4", "space_group": "Immm", "property": "Bader charges", "method": {"name": "r²SCAN, with Bader's analysis of the density", "program": "our DFT code", "known_error": "In our tests on over 100 crystals, our DFT code's and VASP's mean charges of an element differed by 0.01 e in the median, and by about 0.3 e at most, in perchlorates, where our DFT code's match a calculation with all the electrons."}, "notes": ["Sites are numbered by element in the order of the structure's list, and are given only where an element's atoms differ by 0.05 e or more.", "A Bader charge is not an oxidation state: in a salt it's usually smaller, and in an alloy it also counts how the atoms share the space.", "Our own script averages the atoms' charges, and gives any maximum of the density on a bond between two like atoms of a non-metal or metalloid to those atoms.", "Electrons between the atoms, as in an electride, count as an atom's unless the density has a maximum there.", "The values leave out spin–orbit coupling."], "values": {"mean_charges_e": {"Sc": 1.57, "Au": -1.01, "Sn": -0.17}, "charges_of_unlike_sites_e": {"Sc1": 1.5, "Sc2": 1.6, "Sn1": -0.67, "Sn2": 0.34}, "mean_basin_volumes_Å3": {"Sc": 13.3, "Au": 24.9, "Sn": 24.9}}, "structure": {"cell": {"a": 4.358, "b": 7.109, "c": 15.419}, "sites": [["Sc", "2a", 0, 0, 0], ["Sc", "4j", 0.5, 0, 0.3734], ["Au", "8l", 0, 0.2902, 0.333], ["Sn", "4h", 0, 0.2, 0.5], ["Sn", "4i", 0, 0, 0.2155]], "relaxed_in": "r²SCAN", "starting_structure": "a guess, made by putting other elements into a known structure and scaling its cell"}, "ground_state": {"method": "r²SCAN", "program": "our DFT code", "energy_above_hull_meV_per_atom": 234, "magnetic_order": "none"}, "run_times": {"this_property": ["Our DFT code, r²SCAN single point with Bader charges (11 atoms, 432 k-points): 13 s on 16 vCPUs (AMD EPYC)."]}}